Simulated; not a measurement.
{"series": "Pairs of Ca on a site of Hf with a defect on a site of Hf in monoclinic HfO2, at the charge -3", "what_changes": "the partner", "about": "These values are gathered from the members' own records, and the series may have further members that aren't given here. A pair of members is compared in the methods that have both. The methods disagree on it if two put it in opposite orders, each by more than any stated margin, and it's otherwise too close to tell if one is within that margin. Signs are counted likewise. A percentage is null where the mean size is within the margin. Agreement between methods doesn't show that they're right.", "quantities": [{"quantity": "the relaxation volume with the Fermi level tied to the valence band's edge, in Å³", "methods_and_checks": ["Plane-wave PAW DFT, from supercells' stresses, with each method on its own lattice. Against measurements, and as a share of their mean size, HSE06 missed the volumes of 12 dopants in Si, Ge, GaAs and diamond by 20% on average, the pressure shifts of 16 levels in Si, Ge, GaAs and InP by 19%, and the traceless dipoles of 6 defects in Si and diamond by 26%, with every clear sign right. Most of those levels' shifts are largely the band's own. No other host was checked, and so no oxide or nitride."], "members": [{"member": "Nb on a site of Hf", "note": "In the search this pair lay above its separated parts at every Fermi level, so it isn't bound, and would last only while they can't move.", "HSE06": 11.4, "DD-r²SCAN": 14.4, "r²SCAN": 13.5}, {"member": "Ta on a site of Hf", "note": "In the search this pair lay above its separated parts at every Fermi level, so it isn't bound, and would last only while they can't move.", "HSE06": 10.6, "DD-r²SCAN": 13.8, "r²SCAN": 12.7}, {"member": "Ti on a site of Hf", "note": "In the search this pair lay above its separated parts at every Fermi level, so it isn't bound, and would last only while they can't move.", "HSE06": 8.9, "DD-r²SCAN": 11.3, "r²SCAN": 10.6}], "agreement": {"margin": 0.7, "all methods": {"on_each_member's_sign": {"agree": 3, "disagree": 0}, "on_each_pair's_order": {"agree": 2, "disagree": 0, "too_close_to_tell": 1}}, "DD-r²SCAN against HSE06": {"on_each_member's_sign": {"agree": 3, "disagree": 0}, "on_each_pair's_order": {"agree": 2, "disagree": 0, "too_close_to_tell": 1}, "mean_difference": 2.87, "mean_absolute_difference_as_percent_of_the_mean_size": 27.8, "mean_absolute_difference_in_changes_between_members_as_percent_of_their_mean_size": 32.0}, "r²SCAN against HSE06": {"on_each_member's_sign": {"agree": 3, "disagree": 0}, "on_each_pair's_order": {"agree": 3, "disagree": 0}, "mean_difference": 1.97, "mean_absolute_difference_as_percent_of_the_mean_size": 19.1, "mean_absolute_difference_in_changes_between_members_as_percent_of_their_mean_size": 16.0}}}]}